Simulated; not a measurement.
{"series": "Reactions of TaBr5 in the gas: exchange at Ta–Br", "what_changes": "the other molecule", "about": "These values are gathered from the members' own records, and the series may have further members that aren't given here. A pair of members is compared in the methods that have both. The methods disagree on it if two put it in opposite orders, each by more than any stated margin, and it's otherwise too close to tell if one is within that margin. Signs are counted likewise. A percentage is null where the mean size is within the margin. Agreement between methods doesn't show that they're right.", "quantities": [{"quantity": "the reaction's enthalpy at 298 K, in kJ/mol", "methods_and_checks": ["Single points in def2-TZVPD in PySCF, on ωB97X-D3(BJ) structures (or in a few cases ωB97X-V's) that the learned potential OrbMol-v2 proposed, with harmonic thermal terms. Each is one reaction of free molecules in the gas, which was listed by rule, and the pair may react faster in another way. Against measurements on small molecules, ωB97M-V missed three of our five marks. Its reaction enthalpies are off by 7 kJ/mol on average (8%) in 27 cases with no transition metal, which passed, and by 20 (24%) in 14 with one, which missed. Its 16 rates of abstraction are off threefold on average, which passed. Its 12 other rates are off twentyfold, and their changes between like cases by 106%, which missed. The worst are its only two of transition metals: Ti(NMe2)4 with NH3 is ten million times too slow, for no known reason, and Fe(CO)4 with H2, which changes spin, 20,000 times too fast. Its 20 activation energies are off by 7 kJ/mol (42%), which missed. In that order CCSD(T), which lacks that Ti case, is off by 6%, 16%, elevenfold, eightfold and 21%. Four more cases have no calculated rate. Nearly all the rates are of silanes and germanes, and none is of Mo, W, Ru, Rh or Ir, nor of an exchange between centres, a silylation, an addition to an oxo or a transfer of O."], "members": [{"member": "TaBr5 + (CH3)2NNH2 → Ta(CH3N(CH3)NH)Br4 + HBr", "note": "Its own record has doubts.", "ωB97M-V": -41.8, "PW6B95-D3(BJ)": -29.0, "PBE0-D3(BJ)": -29.2, "r²SCAN-D4": -23.6}, {"member": "TaBr5 + (CH3)3CNH2 → Ta((CH3)3CNH)Br4 + HBr", "ωB97M-V": 4.3, "PW6B95-D3(BJ)": 14.3, "PBE0-D3(BJ)": 13.1, "r²SCAN-D4": 16.7}, {"member": "TaBr5 + Al(C2H5)3 → Ta(C2H5)Br4 + Al(C2H5)2Br", "note": "Its own record has doubts.", "ωB97M-V": -62.3, "PW6B95-D3(BJ)": -54.0, "PBE0-D3(BJ)": -55.4, "r²SCAN-D4": -53.4}, {"member": "TaBr5 + Al(CH3)2Cl → TaBr4Cl + Al(CH3)2Br", "ωB97M-V": -3.4, "PW6B95-D3(BJ)": -0.3, "PBE0-D3(BJ)": -1.9, "r²SCAN-D4": -2.7}, {"member": "TaBr5 + Al(CH3)3 → Ta(CH3)Br4 + Al(CH3)2Br", "ωB97M-V": -47.3, "PW6B95-D3(BJ)": -37.3, "PBE0-D3(BJ)": -40.4, "r²SCAN-D4": -39.3}, {"member": "TaBr5 + Al(N(CH3)2)3 → Ta(N(CH3)2)Br4 + Al(N(CH3)2)2Br", "note": "Its own record has doubts.", "ωB97M-V": -86.5, "PW6B95-D3(BJ)": -77.6, "PBE0-D3(BJ)": -81.8, "r²SCAN-D4": -77.8}, {"member": "TaBr5 + AlCl3 → TaBr4Cl + AlBrCl2", "ωB97M-V": -2.9, "PW6B95-D3(BJ)": -0.3, "PBE0-D3(BJ)": -1.5, "r²SCAN-D4": -2.2}, {"member": "TaBr5 + AlH(CH3)2 → TaHBr4 + Al(CH3)2Br", "ωB97M-V": -63.9, "PW6B95-D3(BJ)": -52.5, "PBE0-D3(BJ)": -57.4, "r²SCAN-D4": -55.8}, {"member": "TaBr5 + AlH3 → TaHBr4 + AlH2Br", "note": "Its own record has doubts.", "ωB97M-V": -54.0, "PW6B95-D3(BJ)": -43.1, "PBE0-D3(BJ)": -47.5, "r²SCAN-D4": -46.6}, {"member": "TaBr5 + AlI3 → TaBr4I + AlBrI2", "ωB97M-V": 2.4, "PW6B95-D3(BJ)": 0.7, "PBE0-D3(BJ)": 2.2, "r²SCAN-D4": 2.6}, {"member": "TaBr5 + BCl3 → TaBr4Cl + BBrCl2", "ωB97M-V": 7.6, "PW6B95-D3(BJ)": 10.4, "PBE0-D3(BJ)": 9.3, "r²SCAN-D4": 7.4}, {"member": "TaBr5 + BH3 → TaHBr4 + BH2Br", "ωB97M-V": 19.3, "PW6B95-D3(BJ)": 27.8, "PBE0-D3(BJ)": 22.0, "r²SCAN-D4": 25.5}, {"member": "TaBr5 + CH3CH(CH3)OH → Ta(CH3CH(CH3)O)Br4 + HBr", "note": "Its own record has doubts.", "ωB97M-V": -54.4, "PW6B95-D3(BJ)": -42.3, "PBE0-D3(BJ)": -42.0, "r²SCAN-D4": -47.7}, {"member": "TaBr5 + CH3CH2OH → Ta(CH3CH2O)Br4 + HBr", "note": "Its own record has doubts.", "ωB97M-V": -50.8, "PW6B95-D3(BJ)": -39.0, "PBE0-D3(BJ)": -38.3, "r²SCAN-D4": -45.2}, {"member": "TaBr5 + CH3OH → Ta(CH3O)Br4 + HBr", "note": "Its own record has doubts.", "ωB97M-V": -47.9, "PW6B95-D3(BJ)": -36.3, "PBE0-D3(BJ)": -35.2, "r²SCAN-D4": -43.2}, {"member": "TaBr5 + CH3SH → Ta(CH3S)Br4 + HBr", "ωB97M-V": 16.5, "PW6B95-D3(BJ)": 15.8, "PBE0-D3(BJ)": 14.2, "r²SCAN-D4": 15.3}, {"member": "TaBr5 + GeH4 → TaHBr4 + GeH3Br", "ωB97M-V": 34.1, "PW6B95-D3(BJ)": 44.4, "PBE0-D3(BJ)": 40.2, "r²SCAN-D4": 45.9}, {"member": "TaBr5 + H2O2 → Ta(OOH)Br4 + HBr", "ωB97M-V": -28.3, "PW6B95-D3(BJ)": -18.2, "PBE0-D3(BJ)": -14.2, "r²SCAN-D4": -31.7}, {"member": "TaBr5 + HCOOH → Ta(HCOO)Br4 + HBr", "note": "Its own record has doubts.", "ωB97M-V": -28.0, "PW6B95-D3(BJ)": -16.4, "PBE0-D3(BJ)": -10.3, "r²SCAN-D4": -23.4}, {"member": "TaBr5 + HCl → TaBr4Cl + HBr", "ωB97M-V": -4.8, "PW6B95-D3(BJ)": -1.3, "PBE0-D3(BJ)": -1.4, "r²SCAN-D4": -4.6}, {"member": "TaBr5 + HI → TaBr4I + HBr", "ωB97M-V": 13.3, "PW6B95-D3(BJ)": 8.8, "PBE0-D3(BJ)": 8.9, "r²SCAN-D4": 12.8}, {"member": "TaBr5 + HN(CH3)2 → Ta(N(CH3)2)Br4 + HBr", "note": "Its own record has doubts.", "ωB97M-V": -6.7, "PW6B95-D3(BJ)": 4.1, "PBE0-D3(BJ)": 2.6, "r²SCAN-D4": 2.8}, {"member": "TaBr5 + N2H4 → Ta(NH2NH)Br4 + HBr", "note": "Its own record has doubts.", "ωB97M-V": -39.7, "PW6B95-D3(BJ)": -29.3, "PBE0-D3(BJ)": -29.5, "r²SCAN-D4": -29.0}, {"member": "TaBr5 + PH3 → Ta(PH2)Br4 + HBr", "ωB97M-V": 78.0, "PW6B95-D3(BJ)": 78.4, "PBE0-D3(BJ)": 72.8, "r²SCAN-D4": 79.3}, {"member": "TaBr5 + Si2Cl6 → Ta(SiCl3)Br4 + SiBrCl3", "note": "Its own record has doubts.", "ωB97M-V": 21.4, "PW6B95-D3(BJ)": 23.7, "PBE0-D3(BJ)": 32.7, "r²SCAN-D4": 40.4}, {"member": "TaBr5 + Si2H6 → Ta(SiH3)Br4 + SiH3Br", "ωB97M-V": 19.3, "PW6B95-D3(BJ)": 29.8, "PBE0-D3(BJ)": 30.2, "r²SCAN-D4": 37.9}, {"member": "TaBr5 + Si2H6 → TaHBr4 + SiH3SiH2Br", "ωB97M-V": 22.4, "PW6B95-D3(BJ)": 34.0, "PBE0-D3(BJ)": 28.9, "r²SCAN-D4": 34.0}, {"member": "TaBr5 + SiCl4 → TaBr4Cl + SiBrCl3", "ωB97M-V": 2.9, "PW6B95-D3(BJ)": 5.1, "PBE0-D3(BJ)": 4.0, "r²SCAN-D4": 3.4}, {"member": "TaBr5 + SiH(CH3)3 → TaHBr4 + SiBr(CH3)3", "ωB97M-V": -4.7, "PW6B95-D3(BJ)": 9.1, "PBE0-D3(BJ)": 2.6, "r²SCAN-D4": 6.9}, {"member": "TaBr5 + SiH2Cl2 → Ta(SiHCl2)Br4 + HBr", "note": "Its own record has doubts.", "ωB97M-V": 101.6, "PW6B95-D3(BJ)": 99.2, "PBE0-D3(BJ)": 100.1, "r²SCAN-D4": 115.4}, {"member": "TaBr5 + SiH2Cl2 → TaBr4Cl + SiH2BrCl", "ωB97M-V": 1.0, "PW6B95-D3(BJ)": 3.6, "PBE0-D3(BJ)": 2.1, "r²SCAN-D4": 1.2}, {"member": "TaBr5 + SiH2Cl2 → TaHBr4 + SiHBrCl2", "ωB97M-V": 19.6, "PW6B95-D3(BJ)": 31.5, "PBE0-D3(BJ)": 26.1, "r²SCAN-D4": 29.5}, {"member": "TaBr5 + SiH2I2 → TaBr4I + SiH2BrI", "ωB97M-V": 2.1, "PW6B95-D3(BJ)": 0.2, "PBE0-D3(BJ)": 1.8, "r²SCAN-D4": 3.1}, {"member": "TaBr5 + SiH3N(CH3)2 → Ta(N(CH3)2)Br4 + SiH3Br", "ωB97M-V": -43.0, "PW6B95-D3(BJ)": -35.3, "PBE0-D3(BJ)": -38.2, "r²SCAN-D4": -36.2}, {"member": "TaBr5 + SiH4 → Ta(SiH3)Br4 + HBr", "ωB97M-V": 108.8, "PW6B95-D3(BJ)": 114.0, "PBE0-D3(BJ)": 106.8, "r²SCAN-D4": 120.1}, {"member": "TaBr5 + SiHCl3 → Ta(SiCl3)Br4 + HBr", "note": "Its own record has doubts.", "ωB97M-V": 108.8, "PW6B95-D3(BJ)": 104.4, "PBE0-D3(BJ)": 106.2, "r²SCAN-D4": 121.8}, {"member": "TaBr5 + TiCl4 → TaBr4Cl + TiBrCl3", "ωB97M-V": -3.5, "PW6B95-D3(BJ)": -2.6, "PBE0-D3(BJ)": -2.7, "r²SCAN-D4": -4.4}, {"member": "TaBr5 + Zn(C2H5)2 → Ta(C2H5)Br4 + Zn(C2H5)Br", "ωB97M-V": -63.7, "PW6B95-D3(BJ)": -55.8, "PBE0-D3(BJ)": -57.0, "r²SCAN-D4": -52.4}], "agreement": {"margin": 4.0, "all methods": {"on_each_member's_sign": {"agree": 28, "disagree": 2, "too_close_to_tell": 8}, "on_each_pair's_order": {"agree": 614, "disagree": 8, "too_close_to_tell": 81}}, "PW6B95-D3(BJ) against ωB97M-V": {"on_each_member's_sign": {"agree": 28, "disagree": 2, "too_close_to_tell": 8}, "on_each_pair's_order": {"agree": 622, "disagree": 4, "too_close_to_tell": 77}, "mean_difference": 6.39, "mean_absolute_difference_as_percent_of_the_mean_size": 20.7, "mean_absolute_difference_in_changes_between_members_as_percent_of_their_mean_size": 11.9}, "PBE0-D3(BJ) against ωB97M-V": {"on_each_member's_sign": {"agree": 28, "disagree": 0, "too_close_to_tell": 10}, "on_each_pair's_order": {"agree": 625, "disagree": 1, "too_close_to_tell": 77}, "mean_difference": 5.19, "mean_absolute_difference_as_percent_of_the_mean_size": 17.7, "mean_absolute_difference_in_changes_between_members_as_percent_of_their_mean_size": 12.6}, "r²SCAN-D4 against ωB97M-V": {"on_each_member's_sign": {"agree": 29, "disagree": 1, "too_close_to_tell": 8}, "on_each_pair's_order": {"agree": 630, "disagree": 3, "too_close_to_tell": 70}, "mean_difference": 6.76, "mean_absolute_difference_as_percent_of_the_mean_size": 20.4, "mean_absolute_difference_in_changes_between_members_as_percent_of_their_mean_size": 13.3}}}, {"quantity": "the enthalpy of the fastest path's highest saddle over the free reactants at 298 K, in kJ/mol", "methods_and_checks": ["Single points in def2-TZVPD in PySCF, on ωB97X-D3(BJ) structures (or in a few cases ωB97X-V's) that the learned potential OrbMol-v2 proposed, with harmonic thermal terms. Each is one reaction of free molecules in the gas, which was listed by rule, and the pair may react faster in another way. Against measurements on small molecules, ωB97M-V missed three of our five marks. Its reaction enthalpies are off by 7 kJ/mol on average (8%) in 27 cases with no transition metal, which passed, and by 20 (24%) in 14 with one, which missed. Its 16 rates of abstraction are off threefold on average, which passed. Its 12 other rates are off twentyfold, and their changes between like cases by 106%, which missed. The worst are its only two of transition metals: Ti(NMe2)4 with NH3 is ten million times too slow, for no known reason, and Fe(CO)4 with H2, which changes spin, 20,000 times too fast. Its 20 activation energies are off by 7 kJ/mol (42%), which missed. In that order CCSD(T), which lacks that Ti case, is off by 6%, 16%, elevenfold, eightfold and 21%. Four more cases have no calculated rate. Nearly all the rates are of silanes and germanes, and none is of Mo, W, Ru, Rh or Ir, nor of an exchange between centres, a silylation, an addition to an oxo or a transfer of O."], "members": [{"member": "TaBr5 + (CH3)2NNH2 → Ta(CH3N(CH3)NH)Br4 + HBr", "note": "Its own record has doubts.", "ωB97M-V": -10.8, "PW6B95-D3(BJ)": -8.7, "PBE0-D3(BJ)": -12.5, "r²SCAN-D4": -9.9}, {"member": "TaBr5 + (CH3)3CNH2 → Ta((CH3)3CNH)Br4 + HBr", "ωB97M-V": 29.2, "PW6B95-D3(BJ)": 30.7, "PBE0-D3(BJ)": 27.5, "r²SCAN-D4": 30.8}, {"member": "TaBr5 + Al(N(CH3)2)3 → Ta(N(CH3)2)Br4 + Al(N(CH3)2)2Br", "note": "Its own record has doubts.", "ωB97M-V": -103.4, "PW6B95-D3(BJ)": -113.1, "PBE0-D3(BJ)": -100.5, "r²SCAN-D4": -83.6}, {"member": "TaBr5 + AlH3 → TaHBr4 + AlH2Br", "note": "Its own record has doubts.", "ωB97M-V": -100.7, "PW6B95-D3(BJ)": -108.1, "PBE0-D3(BJ)": -105.5, "r²SCAN-D4": -95.9}, {"member": "TaBr5 + BCl3 → TaBr4Cl + BBrCl2", "ωB97M-V": 7.2, "PW6B95-D3(BJ)": 6.6, "PBE0-D3(BJ)": 6.6, "r²SCAN-D4": 14.3}, {"member": "TaBr5 + CH3CH(CH3)OH → Ta(CH3CH(CH3)O)Br4 + HBr", "note": "Its own record has doubts.", "ωB97M-V": -21.1, "PW6B95-D3(BJ)": -14.5, "PBE0-D3(BJ)": -18.2, "r²SCAN-D4": -24.4}, {"member": "TaBr5 + CH3CH2OH → Ta(CH3CH2O)Br4 + HBr", "note": "Its own record has doubts.", "ωB97M-V": -16.3, "PW6B95-D3(BJ)": -9.9, "PBE0-D3(BJ)": -14.3, "r²SCAN-D4": -21.7}, {"member": "TaBr5 + CH3OH → Ta(CH3O)Br4 + HBr", "note": "Its own record has doubts.", "ωB97M-V": -12.6, "PW6B95-D3(BJ)": -6.3, "PBE0-D3(BJ)": -10.1, "r²SCAN-D4": -18.4}, {"member": "TaBr5 + CH3SH → Ta(CH3S)Br4 + HBr", "ωB97M-V": 20.1, "PW6B95-D3(BJ)": 11.0, "PBE0-D3(BJ)": 5.5, "r²SCAN-D4": 9.3}, {"member": "TaBr5 + GeH4 → TaHBr4 + GeH3Br", "ωB97M-V": 78.1, "PW6B95-D3(BJ)": 73.2, "PBE0-D3(BJ)": 72.7, "r²SCAN-D4": 83.7}, {"member": "TaBr5 + H2O2 → Ta(OOH)Br4 + HBr", "ωB97M-V": 11.1, "PW6B95-D3(BJ)": 14.3, "PBE0-D3(BJ)": 10.6, "r²SCAN-D4": -3.0}, {"member": "TaBr5 + HCl → TaBr4Cl + HBr", "ωB97M-V": 16.6, "PW6B95-D3(BJ)": 11.9, "PBE0-D3(BJ)": 5.2, "r²SCAN-D4": 2.7}, {"member": "TaBr5 + HI → TaBr4I + HBr", "ωB97M-V": 26.0, "PW6B95-D3(BJ)": 12.4, "PBE0-D3(BJ)": 7.1, "r²SCAN-D4": 12.4}, {"member": "TaBr5 + HN(CH3)2 → Ta(N(CH3)2)Br4 + HBr", "note": "Its own record has doubts.", "ωB97M-V": 29.2, "PW6B95-D3(BJ)": 35.4, "PBE0-D3(BJ)": 26.8, "r²SCAN-D4": 25.3}, {"member": "TaBr5 + N2H4 → Ta(NH2NH)Br4 + HBr", "note": "Its own record has doubts.", "ωB97M-V": -30.6, "PW6B95-D3(BJ)": -27.8, "PBE0-D3(BJ)": -34.0, "r²SCAN-D4": -32.7}, {"member": "TaBr5 + PH3 → Ta(PH2)Br4 + HBr", "ωB97M-V": 85.2, "PW6B95-D3(BJ)": 78.9, "PBE0-D3(BJ)": 68.1, "r²SCAN-D4": 79.3}, {"member": "TaBr5 + Si2Cl6 → Ta(SiCl3)Br4 + SiBrCl3", "note": "Its own record has doubts.", "ωB97M-V": 173.4, "PW6B95-D3(BJ)": 151.9, "PBE0-D3(BJ)": 165.6, "r²SCAN-D4": 184.4}, {"member": "TaBr5 + Si2H6 → TaHBr4 + SiH3SiH2Br", "ωB97M-V": 64.2, "PW6B95-D3(BJ)": 58.5, "PBE0-D3(BJ)": 57.6, "r²SCAN-D4": 71.1}, {"member": "TaBr5 + SiCl4 → TaBr4Cl + SiBrCl3", "ωB97M-V": 90.4, "PW6B95-D3(BJ)": 80.5, "PBE0-D3(BJ)": 83.4, "r²SCAN-D4": 95.5}, {"member": "TaBr5 + SiH(CH3)3 → TaHBr4 + SiBr(CH3)3", "ωB97M-V": 37.7, "PW6B95-D3(BJ)": 36.3, "PBE0-D3(BJ)": 34.7, "r²SCAN-D4": 47.2}, {"member": "TaBr5 + SiH2Cl2 → Ta(SiHCl2)Br4 + HBr", "note": "Its own record has doubts.", "ωB97M-V": 138.8, "PW6B95-D3(BJ)": 125.9, "PBE0-D3(BJ)": 119.0, "r²SCAN-D4": 133.9}, {"member": "TaBr5 + SiH2Cl2 → TaBr4Cl + SiH2BrCl", "ωB97M-V": 62.8, "PW6B95-D3(BJ)": 54.7, "PBE0-D3(BJ)": 57.3, "r²SCAN-D4": 66.9}, {"member": "TaBr5 + SiH2Cl2 → TaHBr4 + SiHBrCl2", "ωB97M-V": 63.9, "PW6B95-D3(BJ)": 53.7, "PBE0-D3(BJ)": 52.9, "r²SCAN-D4": 63.9}, {"member": "TaBr5 + SiH2I2 → TaBr4I + SiH2BrI", "ωB97M-V": 63.8, "PW6B95-D3(BJ)": 47.4, "PBE0-D3(BJ)": 52.6, "r²SCAN-D4": 69.9}, {"member": "TaBr5 + SiH3N(CH3)2 → Ta(N(CH3)2)Br4 + SiH3Br", "ωB97M-V": 13.6, "PW6B95-D3(BJ)": 9.4, "PBE0-D3(BJ)": 16.7, "r²SCAN-D4": 28.7}, {"member": "TaBr5 + SiH4 → Ta(SiH3)Br4 + HBr", "ωB97M-V": 132.5, "PW6B95-D3(BJ)": 125.8, "PBE0-D3(BJ)": 117.9, "r²SCAN-D4": 131.7}, {"member": "TaBr5 + SiHCl3 → Ta(SiCl3)Br4 + HBr", "note": "Its own record has doubts.", "ωB97M-V": 139.2, "PW6B95-D3(BJ)": 120.8, "PBE0-D3(BJ)": 118.5, "r²SCAN-D4": 133.6}], "agreement": {"margin": 4.0, "all methods": {"on_each_member's_sign": {"agree": 25, "disagree": 0, "too_close_to_tell": 2}, "on_each_pair's_order": {"agree": 314, "disagree": 13, "too_close_to_tell": 24}}, "PW6B95-D3(BJ) against ωB97M-V": {"on_each_member's_sign": {"agree": 27, "disagree": 0}, "on_each_pair's_order": {"agree": 321, "disagree": 1, "too_close_to_tell": 29}, "mean_difference": -5.06, "mean_absolute_difference_as_percent_of_the_mean_size": 13.1, "mean_absolute_difference_in_changes_between_members_as_percent_of_their_mean_size": 12.1}, "PBE0-D3(BJ) against ωB97M-V": {"on_each_member's_sign": {"agree": 27, "disagree": 0}, "on_each_pair's_order": {"agree": 319, "disagree": 5, "too_close_to_tell": 27}, "mean_difference": -6.53, "mean_absolute_difference_as_percent_of_the_mean_size": 12.9, "mean_absolute_difference_in_changes_between_members_as_percent_of_their_mean_size": 11.3}, "r²SCAN-D4 against ωB97M-V": {"on_each_member's_sign": {"agree": 25, "disagree": 0, "too_close_to_tell": 2}, "on_each_pair's_order": {"agree": 322, "disagree": 5, "too_close_to_tell": 24}, "mean_difference": 0.278, "mean_absolute_difference_as_percent_of_the_mean_size": 11.9, "mean_absolute_difference_in_changes_between_members_as_percent_of_their_mean_size": 13.2}}}]}